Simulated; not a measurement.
{"formula": "Ca2YPt7P3", "space_group": "I-4m2", "property": "plasma frequency and Fermi velocity", "method": {"name": "r²SCAN", "program": "The DFT code and BoltzTraP2 26.3.1", "known_error": "In our tests on 28 metals, its plasma frequencies missed the measured ones by 13% in the median and were mostly too high, most of all in the magnets Fe and FeSn, at 1.7 and 2.6 times the measured."}, "notes": ["BoltzTraP2 interpolated the bands from 106 irreducible k-points. The sums over the Fermi surface are at 300 K, without spin–orbit coupling. The plasma frequency is Drude's, unscreened. All electrons are taken to have one mean free path λ, which isn't calculated. Correlations that make electrons heavier are left out."], "structure": {"cell": {"a": 4.085, "c": 27.319}, "sites": [["Ca", "4e", 0, 0, 0.1688], ["Y", "2a", 0, 0, 0], ["Pt", "2b", 0, 0, 0.5], ["Pt", "4e", 0, 0, 0.2914], ["Pt", "4f", 0, 0.5, 0.0769], ["Pt", "4f", 0, 0.5, 0.5782], ["P", "2c", 0, 0.5, 0.25], ["P", "4e", 0, 0, 0.375]], "relaxed_in": "r²SCAN", "starting_structure": "a guess, made by putting other elements into another crystal's structure, and relaxing or resizing it with learned potentials"}, "values": {"plasma_frequency_eV": 2.58, "rms_fermi_velocity_1e5_m_per_s": 3.8, "resistivity_times_mean_free_path_1e-16_ohm_m2": 29.8, "lowest_plasma_frequency_eV": 1.46, "highest_plasma_frequency_eV": 2.98, "resistivity_times_mean_free_path_along_best_axis_1e-16_ohm_m2": 22.6, "resistivity_times_mean_free_path_along_worst_axis_1e-16_ohm_m2": 82.3}, "ground_state": {"method": "r²SCAN", "program": "dft", "energy_above_hull_meV_per_atom": 0, "magnetic_order": "none"}, "notes_on_the_results": {"notes": ["The plasma frequency is 2.98 eV in the ab plane and 1.46 along c, with a root mean square of 2.58. On their own k-mesh, these sums have 0.31 states per eV and atom at the Fermi level.", "The resistivity times λ is 22.6 × 10⁻¹⁶ Ω m² in the ab plane and 82.3 along c, with a harmonic mean of 29.8."]}, "run_times": {"this_property": ["r²SCAN single point with band energies (13 atoms, 200 k-points, bands at 45 k-points): 38 s on 4 vCPUs (AMD EPYC).", "r²SCAN single point with band energies, 2 runs (13 atoms, 200 k-points): 18 s (bands at 106 k-points) and 39 s (bands at 320 k-points) on 16 vCPUs (AMD EPYC).", "BoltzTraP2, band interpolation and Boltzmann transport, 2 runs (13 atoms, 7 bands): 3 s (45 irreducible k-points) and 4 s (106 irreducible k-points) on 4 vCPUs (AMD EPYC).", "Together these used 18 vCPU-minutes."]}}